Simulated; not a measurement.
{"formula": "Y3Ga5HfO14", "space_group": "P321", "property": "elastic stiffness", "method": {"name": "r²SCAN, from the stresses under strains of about 1% with the atoms relaxed, at 0 K", "program": "dft", "known_error": "In our tests of r²SCAN on semiconductors and insulators without moments, the bulk modulus was typically 6% from the measured one (167 crystals), and the shear modulus 4%, mostly too high (57)."}, "notes": ["The constants are the independent ones, in Voigt's notation, with x along a and y in the plane of a and b.", "The first three moduli are a polycrystal's, as Hill's means of Reuss's and Voigt's bounds, and they give the sound speeds and the Debye temperature. The hydrostatic bulk modulus is a single crystal's, in the limit of zero pressure. The minimum conductivity is Cahill's estimate of what vibrations alone would carry in the same solid fully disordered, at high temperature, and isn't the crystal's.", "An elastically stable crystal can still have unstable vibrations.", "The values leave out spin–orbit coupling.", "The remaining notes are on the crystal's structure and ground state.", "The gap in r²SCAN is typically 20 to 30% too narrow, by our tests."], "structure": {"cell": {"a": 8.01, "c": 5.091}, "sites": [["Y", "3e", 0.4253, 0, 0], ["Ga", "2d", "1/3", "2/3", 0.4642], ["Ga", "3f", 0.7537, 0, 0.5], ["Hf", "1a", 0, 0, 0], ["O", "2d", "1/3", "2/3", 0.8186], ["O", "6g", 0.0721, 0.232, 0.7521], ["O", "6g", 0.1338, 0.6718, 0.2874]], "relaxed_in": "r²SCAN", "starting_structure": "a guess, made by putting other elements into another crystal's structure, and relaxing or resizing it with learned potentials"}, "values": {"bulk_modulus_GPa": 146, "shear_modulus_GPa": 35.9, "young_modulus_GPa": 99.6, "poisson_ratio": 0.39, "elastically_stable": true, "elastic_constants_GPa": {"C11": 187, "C12": 120, "C13": 104, "C33": 309, "C44": 24.3, "C14": -4.8}, "density_g_per_cm3": 5.97, "hydrostatic_bulk_modulus_GPa": 144, "bulk_modulus_bounds_GPa": [144, 149], "shear_modulus_bounds_GPa": [31.6, 40.2], "universal_anisotropy_index": 1.4, "bulk_over_shear_modulus": 4.07, "young_moduli_along_x_y_z_GPa": [103, 103, 239], "linear_compressibilities_along_x_y_z_per_TPa": [2.8, 2.8, 1.36], "longitudinal_sound_speed_km_per_s": 5.7, "transverse_sound_speed_km_per_s": 2.45, "mean_sound_speed_km_per_s": 2.77, "debye_temperature_K": 357, "minimum_lattice_thermal_conductivity_W_per_m_K": 1.1}, "ground_state": {"method": "r²SCAN", "program": "dft", "energy_above_hull_meV_per_atom": 75, "magnetic_order": "none"}, "run_times": {"this_property": ["r²SCAN relaxation in a fixed cell for the elastic constants, 5 runs (23 atoms, 72 k-points): from 11 s (2 steps) to 44 s (6 steps) on 16 vCPUs (AMD EPYC), summing to 2.6 min."]}}